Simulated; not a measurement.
{"reaction": "Pt(CH3)2(CO)2 + H2O → PtH(CH3)2(OH)(CO)2", "what": "Oxidative addition in the gas: the metal inserts into the O–H bond of H2O.", "about": "One reaction of two uncharged molecules in the gas. The first is a precursor for atomic layer or chemical vapour deposition, a fragment of one or the product of its earlier exchanges, and the other a co-reactant, etchant, by-product or radical that it may meet. Such reactions run where doses overlap, and are only analogues of those on a surface. The reaction was listed by rule, so the same pair may react faster in another way, and its molecules may never have been made. Each is taken as a monomer, though some, such as BH3 and many of Al's, dimerise. Formulas show which atoms are joined, and no multiple bonds.", "method": {"program": "PySCF 2.15.1, in Gaussian basis sets with density fitting. Elements beyond Kr have scalar-relativistic core potentials, and lighter ones no relativity.", "search": "The learned potential OrbMol-v2 searched each molecule's shapes, conformers and spins. It sought the path from random guesses with the bonds half made, and by drawing the free molecules together, and followed each saddle down on both sides. Isomers of one complex are taken to interconvert freely.", "structures": "The lowest few forms of each molecule and the lowest path's saddles were relaxed in ωB97X-D3(BJ), in def2-TZVP with def2-SVP on C and H. So were that path's intermediates, and the reactants' complex and the deepest one where the potential binds them by over 34 kJ/mol, in one whole spin. That functional also gave the harmonic vibrations (by finite differences), the dipoles, the Mayer bond orders and the Hirshfeld charges, whose free atoms are spherical, spin-restricted Hartree–Fock ones.", "energies": "Single points on those structures in def2-TZVPD, with no counterpoise correction. ωB97M-V is the main method, and each molecule has the spin that is lowest in it. Open shells are unrestricted, and so is a singlet saddle, pair's complex or molecule with a partly filled d shell, where ωB97X-D3(BJ) finds that lower. Those states were tested for stability only in that functional, from which the others start. The d⁰ molecules of Cr, Ru and Os were tested too, unless a doubt says otherwise, but are taken as open shells only where all four functionals prefer that by 8 kJ/mol or more, since exact exchange favours it. Other singlet molecules are restricted and untested. r²SCAN has no exact exchange, and usually puts barriers too low. Spin–orbit coupling is left out, but for the levels of free O, OH and halogen atoms, which are from separate first-order PBE0 runs in our DFT code.", "CCSD(T)": "On restricted Hartree–Fock orbitals with a frozen core, in def2-TZVPP, plus MP2's change on going to def2-QZVPP. It isn't extrapolated to a complete basis. Transition metals' outer s and p shells, and the d shells of Ga to Br and In to I, are correlated in these valence bases with no counterpoise correction, which overbinds their saddles and complexes (by up to 26 kJ/mol, or 39%, in a few tests in MP2).", "thermal_terms": "Ideal gases at 1 bar, of rigid rotors with unscaled harmonic vibrations, each in one conformer. The entropy of modes under about 100 cm⁻¹ is damped by Grimme's formula. All the methods share these terms.", "rates": "Transition-state theory from the free reactants over each saddle, with Eckart's tunnelling. That is in series with their meeting, as hard spheres 5 Å across, and with the products' parting, by detailed balance with such a meeting (or for a single product, with its falling apart at kT/h). They're forward rates, in the limit of high pressure, with any complex in a steady state. An error of 10 kJ/mol changes one eightfold at 300 °C. The shared entropies' error can be tenfold too, and isn't in the spread."}, "known_errors": ["Against measurements on small molecules, ωB97M-V missed three of our five marks. Its reaction enthalpies are off by 7 kJ/mol on average (8%) in 27 cases with no transition metal, which passed, and by 20 (24%) in 14 with one, which missed. Its 16 rates of abstraction are off threefold on average, which passed. Its 12 other rates are off twentyfold, and their changes between like cases by 106%, which missed. The worst are its only two of transition metals: Ti(NMe2)4 with NH3 is ten million times too slow, for no known reason, and Fe(CO)4 with H2, which changes spin, 20,000 times too fast. Its 20 activation energies are off by 7 kJ/mol (42%), which missed. In that order CCSD(T), which lacks that Ti case, is off by 6%, 16%, elevenfold, eightfold and 21%. Four more cases have no calculated rate. Nearly all the rates are of silanes and germanes, and none is of Mo, W, Ru, Rh or Ir, nor of an exchange between centres, a silylation, an addition to an oxo or a transfer of O.", "In 47 random cases with a rate, most of them small, a separate search from other random starts gave one over ten times higher in 1 (2%), by 300,000 times, and over ten times lower in 2.", "DFT refines only the potential's lowest saddle for a stage, unless that fails. "], "molecules": {"Pt(CH3)2(CO)2": {"spin": "singlet", "charges_e": ["Pt +0.27"], "dipole_D": 1.46, "symmetry_number": 2}, "H2O": {"spin": "singlet", "reacting_bonds": ["O–H 0.96 Å, order 1.00"], "dipole_D": 2.05, "symmetry_number": 2}, "PtH(CH3)2(OH)(CO)2": {"search": "This form is from a further search, which made its ligands change places. It's 32 kJ/mol under the first search's in ωB97M-V, from which the path was sought.", "spin": "singlet", "reacting_bonds": ["Pt–O 2.08 Å, order 0.63", "Pt–H 1.58 Å, order 0.83"], "charges_e": ["Pt +0.45"], "dipole_D": 2.44, "symmetry_number": 1}}, "the_parted_bond_in_the_product": "O–H 3.66 Å, order 0.10", "reaction_enthalpy_at_298_K_kJ_mol": {"ωB97M-V": 134.0, "PW6B95-D3(BJ)": 145.5, "PBE0-D3(BJ)": 142.3, "r²SCAN-D4": 123.9, "CCSD(T)": 126.2, "range": "21.6 kJ/mol, 16% of their mean size", "signs": "agree"}, "of_which_zero_point_kJ_mol": 5.0, "reaction_entropy_at_298_K_J_mol_K": -143.0, "ωB97M-V_reaction_free_energy_at_1_bar_kJ_mol": {"100 °C": 187.7, "200 °C": 202.3, "300 °C": 216.8, "400 °C": 231.1}, "paths": [{"whole_spin": "singlet", "tries": 192, "path": "The lowest found. A lower one may exist.", "stages": [{"saddle_between": "the reactants' complex and the product, by descents on the potential, whose saddle is like this one", "imaginary_mode_cm-1": "1288i", "enthalpy_over_the_free_reactants_at_298_K_kJ_mol": {"ωB97M-V": 288.4, "PW6B95-D3(BJ)": 289.5, "PBE0-D3(BJ)": 277.9, "r²SCAN-D4": 251.0, "CCSD(T)": 277.2, "range": "38.5 kJ/mol, 14% of their mean size", "signs": "agree"}, "of_which_zero_point_kJ_mol": -2.7, "entropy_at_298_K_J_mol_K": -151.7, "parting": ["O–H 1.52 Å, order 0.31"], "forming": ["Pt–O 2.16 Å, order 0.50", "Pt–H 1.63 Å, order 0.56"], "charge_on_the_first_reactants_atoms_e": 0.18, "structure_Å": "Pt 0.00 0.00 0.00; C 0.31 -0.15 2.05; H -0.63 -0.27 2.60; H 0.77 0.80 2.38; H 0.98 -0.98 2.29; C -0.95 1.90 0.50; H -1.49 1.82 1.45; H -1.65 2.28 -0.26; H -0.13 2.62 0.60; C -0.31 0.44 -1.93; O -0.48 0.74 -3.01; C -1.08 -1.53 0.15; O -1.79 -2.41 0.30; O 1.99 0.80 -0.21; H 1.48 -0.63 -0.27; H 2.30 0.92 0.70"}]}], "rates": {"°C": [100, 200, 300, 400], "log10_rate_constant_cm3_per_molecule_and_s": {"ωB97M-V": [-54.1, -45.6, -40.0, -36.0], "PW6B95-D3(BJ)": [-54.3, -45.7, -40.1, -36.1], "PBE0-D3(BJ)": [-52.6, -44.5, -39.0, -35.2], "r²SCAN-D4": [-48.9, -41.5, -36.6, -33.1], "CCSD(T)": [-52.5, -44.4, -39.0, -35.1], "range": [5.4, 4.2, 3.5, 3.0]}, "ωB97M-V_log10_chance_per_collision": [-44.8, -36.4, -30.8, -26.8], "ωB97M-V_limited_at_300_°C_by": "a saddle", "ωB97M-V_tunnelling_factor_at_the_highest_saddle": [3.7, 2.1, 1.6, 1.4]}, "doubts": ["A single product has to lose its energy in collisions, so at a reactor's low pressure the rate can be far lower, or the product may fall apart in another way.", "Some of these results are doubtful; see the notes after them."], "notes_on_the_results": {"doubts": ["The product's values are for its lowest isomer, whose new ligands are 178° apart. The path may end in a higher isomer that has them side by side, and no way between the two was sought."]}, "run_times": ["search over shapes, conformers and spins, with the learned potential OrbMol-v2, 3 runs (3 to 16 atoms): 13 to 118 s each on 4 vCPUs (AMD EPYC, Intel Xeon).", "ωB97X-D3(BJ) relaxations and vibrations, and single points in four functionals, in PySCF, 2 runs (13 to 16 atoms): 477 to 1,734 s each on 8 vCPUs (AMD EPYC, Intel Xeon).", "ωB97X-D3(BJ) relaxations and vibrations, and single points in four functionals, in PySCF (3 atoms): 18 s on 4 vCPUs (AMD EPYC).", "search for a reaction's path, with the learned potential OrbMol-v2, 3 runs (16 atoms): 288 to 505 s each on 16 vCPUs (AMD EPYC, Intel Xeon).", "ωB97X-D3(BJ) saddle search and vibrations, and single points in four functionals, in PySCF (16 atoms): 723 s on 8 vCPUs (AMD EPYC).", "CCSD(T) in a triple-zeta basis, and MP2 in that and a quadruple-zeta one, in PySCF, 2 runs (16 atoms): 2,905 to 3,844 s each on 32 vCPUs (AMD EPYC).", "CCSD(T) in a triple-zeta basis, and MP2 in that and a quadruple-zeta one, in PySCF (13 atoms): 2,012 s on 16 vCPUs (Intel Xeon).", "CCSD(T) in a triple-zeta basis, and MP2 in that and a quadruple-zeta one, in PySCF (3 atoms): 5 s on 4 vCPUs (AMD EPYC).", "search for forms with the ligands in other places, with the learned potential OrbMol-v2 (16 atoms): 43 s on 4 vCPUs (AMD EPYC).", "ωB97X-D3(BJ) relaxations and vibrations, and single points in four functionals, in PySCF, 2 runs (16 atoms): 576 to 728 s each on 16 vCPUs (AMD EPYC)."]}